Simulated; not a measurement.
{"material": "P6₃/mmc Be(10-10) on Pca2₁ ZrO₂(100)", "family": "metals on semiconductors and insulators", "design": {"substrate": "ZrO2 Pca2_1", "film": "Be", "fit": 1}, "method": "One abrupt interface between two stoichiometric slabs in vacuum, at 0 K, with the film strained to the substrate. Indices are on the axes of each space group's standard setting. Each crystal was relaxed beforehand in r²SCAN+rVV10 in VASP. The learned potential PET-MAD ranked its faces and endings, and with D3 chose the arrangement, and but for magnetic metals and some other magnets set the film's thinning and inner displacements and each slab's far face, which DFT holds as they are. r²SCAN+rVV10 in our DFT code (PAW, 480 eV, dipole correction) relaxed up to 6 Å on each side of the interface, and the same atoms of each slab alone, for up to three pairs of endings. The values are those of the pair with the highest work of separation less the cost of its two cuts, which is the potential's less what the bare slabs gain in DFT. Band edges are those of the unstrained bulk crystals in HSE06, plus any spin–orbit shift from r²SCAN in VASP, lined up by the atoms' potentials in each slab's middle, and followed to the interface along any field there.", "check_against_measurements": {"summary": "The barriers were compared with published measurements on 249 pairs, whatever face was measured and with a pair's two barriers related by its measured gap, and were 0.45 eV off for electrons and 0.53 for holes (root mean square), with the largest misses on wide gaps. Their differences between two substrates under one metal beat predicting none, though for electrons only narrowly without the gaps of over 5 eV, but those between two metals on one substrate didn't: they were 0.44 eV off against 0.38, though 70% of those measured at 0.2 eV or more had the right sign. The works were compared with those of 62 pairs, mostly from liquid drops on ceramics or glass and then raised by 28% (the median by which the solid metals' calculated surface energies exceed their liquids' measured surface tensions), and were 0.76 J/m² too high on average, most of all on nitrides, SiC and diamond, and their differences were worse than predicting none (1.04 against 0.54 J/m²). The dipole is unchecked. Where two metals' barriers were calculated to differ by 0.65 eV or more, the measured difference was typically a third of that, so a ranking of metals is the calculation's, and may not hold in real contacts. The 25 electron barriers that were calculated at 0.6 eV or less, with 1.5 eV or more for holes, were 0.5 eV too low on average. About a fifth of the library was added after this comparison: most of its magnets, ordered alloys and semimetals, every crystal of over 24 atoms, and those with Pr, Nd or a noble gas. Eleven electron barriers with those metals, seven of them Cr's, were then 0.77 eV off, or 0.43 without Cr on BN, which was 2.2 eV too low. Three more were stopped unfinished.", "properties": {"electron barrier": {"bar": "missed, with an error in a change of substrate of 0.63 eV, against a bar of 0.40 and 1.31 for predicting no change", "least_change_taken_as_resolved": "0.65 eV"}, "hole barrier": {"bar": "missed, with an error in a change of substrate of 0.80 eV, against a bar of 0.40 and 1.71 for predicting no change", "least_change_taken_as_resolved": "0.8 eV"}}, "failed": {"a barrier's change between two metals on one substrate": "an error of 0.44 eV, against a bar of 0.40 and 0.38 for predicting no change", "work of separation": "an error in a change of 1.04 J/m², against a bar of 0.45 and 0.54 for predicting no change"}}, "known_limit": "Against measurements of liquid metals on crystals with a gap, this method's works of separation did worse than predicting no change. They are those of ideal, clean faces, and can be many times the measured ones, above all on diamond, SiC and nitrides.", "warnings": ["Nothing tests how far the two crystals would react in time, or whether this interface could be grown. Other faces, endings or oxygen contents can give very different values."], "caution": "Some of these results are doubtful; see the notes after them.", "substrate": {"formula": "ZrO2", "space_group": "Pca2_1", "lattice_lengths_A": [5.272, 5.064, 5.085], "face": "(100)", "cells_in_the_ending": 1, "outer_planes_before_relaxing": "O, O at 0.5 Å, Zr at 1.1 Å, Zr at 1.4 Å (the cut goes through a plane of O₂, and leaves it partly filled, with O)", "on_the_relaxed_bare_face": "each element's outermost atom lies at a depth of 0.0 Å for O and 1.0 Å for Zr", "hse06_gap_eV": 5.5, "r2scan_rvv10_gap_without_spin_orbit_coupling_eV": 4.39, "spin_orbit_coupling_included": true, "bare_ionisation_energy_eV": 8.54, "bare_electron_affinity_eV": 3.04}, "film": {"formula": "Be", "space_group": "P6_3/mmc", "lattice_lengths_A": [2.261, 2.261, 3.574], "face": "(10-10)", "cells_in_the_ending": 1, "outer_planes_before_relaxing": "Be, Be at 0.7 Å, Be at 2.0 Å, Be at 2.6 Å", "note": "The lattice lengths are the unstrained crystal's, and the bare levels the strained film's.", "bare_work_function_eV": 4.36}, "fit": "10 cells of Be(10-10) on 3 of ZrO₂(100), with [1-216] along [011], in 77.3 Å² and 246 atoms; the film is strained by +0.2% and −4.6% in the plane and −0.1% along its normal", "values": {"electron_barrier_eV": 0.88, "hole_barrier_eV": 4.62, "work_of_separation_J_per_m2": 1.57, "shortest_distance_across_A": 1.61, "interface_dipole_eV": 0.44}, "standard_errors": {}, "definitions": {"electron_barrier_eV": "The substrate's conduction edge less the Fermi level.", "hole_barrier_eV": "The Fermi level less the substrate's valence edge.", "work_of_separation_J_per_m2": "The energy to part the interface into two relaxed slabs, with the film still strained.", "shortest_distance_across_A": "The shortest distance between an atom of the substrate and one of the film.", "interface_dipole_eV": "How far joining raises the film's levels against the substrate's, from where a common vacuum level puts them."}, "search": ["the learned potential PET-MAD, with D3's dispersion, relaxed 32 placings, and has a work of separation of 1.78 J/m² for this one", "ZrO₂ ends, before relaxing and in one cell of its face, in O, O at 0.5 Å, Zr at 1.1 Å, Zr at 1.4 Å (the cut goes through a plane of O₂, and leaves it partly filled, with O)", "Be ends, before relaxing and in one cell of its face, in Be, Be at 0.7 Å, Be at 2.0 Å, Be at 2.6 Å"], "other_endings": [], "bonding": "shortest distance across 1.61 Å (Be–O, the film's atom first); contacts within 1.17 times their covalent radii and 0.7 Å of both atoms' shortest: Be–O 11.6 per nm² at 1.61–1.84 Å, Be–Zr 5.2 per nm² at 2.82–3.06 Å", "structure": {"cell_A": [[5.064, 5.085, 0.0], [-10.128, 5.085, 0.0], [0.0, 0.0, 43.2]], "symbols": "O O Zr Zr O O O O Zr Zr O O O O Zr Zr O O O O Zr Zr O O O O Zr Zr O O O O Zr Zr O O O O Zr Zr O O O O Zr Zr O O O O Zr Zr O O O O Zr Zr O O O O Zr Zr O O O O Zr Zr O O O O Zr Zr O O O O Zr Zr O O O O Zr Zr O O O O Zr Zr O O O O Zr Zr O O O O Zr Zr O O O O Zr Zr O O O O Zr Zr O O O O Zr Zr O O Be Be Be Be Be Be Be Be Be Be Be Be Be Be Be Be Be Be Be Be Be Be Be Be Be Be Be Be Be Be Be Be Be Be Be Be Be Be Be Be Be Be Be Be Be Be Be Be Be Be Be Be Be Be Be Be Be Be Be Be Be Be Be Be Be Be Be Be Be Be Be Be Be Be Be Be Be Be Be Be Be Be Be Be Be Be Be Be Be Be Be Be Be Be Be Be Be Be Be Be Be Be Be Be Be Be Be Be Be Be Be Be Be Be Be Be Be Be Be Be", "substrate_atoms": 126, "positions_from_the_learned_potential_A": [[-5.04, 3.84, 6.77], [-2.56, 6.23, 6.96], [-3.85, 7.64, 7.72], [-1.23, 5.04, 7.88], [-2.32, 8.57, 8.58], [-4.97, 6.35, 8.84], [-4.95, 8.89, 9.37], [-2.3, 5.95, 9.7], [-1.21, 7.63, 10.32], [-3.87, 5.06, 10.61], [-2.86, 8.4, 11.2], [-0.18, 6.35, 11.62], [-5.25, 3.8, 11.94], [-2.89, 5.79, 12.42], [-3.88, 7.64, 12.95], [-1.18, 5.09, 13.28], [-2.17, 8.34, 13.81], [-4.87, 6.36, 14.34], [-4.87, 8.9, 14.52], [-2.17, 5.79, 15.05], [-1.18, 7.64, 15.59], [-3.88, 5.09, 15.91], [-2.89, 8.34, 16.45], [-0.19, 6.36, 16.98], [-5.26, 3.81, 17.16], [-2.89, 5.79, 17.69], [-3.88, 7.64, 18.22], [-1.18, 5.09, 18.55], [-2.17, 8.34, 19.08], [-4.89, 6.35, 19.6], [-4.85, 8.9, 19.88], [-2.24, 5.85, 20.38], [-1.18, 7.62, 20.84], [-3.92, 5.09, 21.2], [-2.68, 8.59, 21.86], [-0.21, 6.32, 22.22], [-5.23, 3.7, 22.59], [-3.1, 5.72, 23.08], [-4.5, 7.16, 23.84], [-1.37, 5.05, 23.76], [-2.69, 7.83, 24.44], [-5.53, 5.51, 24.75], [-5.04, 8.92, 6.77], [-7.62, 6.23, 6.96], [1.22, 2.55, 7.72], [-6.3, 5.04, 7.88], [2.74, 3.48, 8.58], [0.1, 1.27, 8.84], [0.11, 3.8, 9.37], [-7.36, 5.95, 9.7], [-6.28, 7.63, 10.32], [-8.94, 5.06, 10.61], [2.21, 3.31, 11.2], [-5.24, 6.35, 11.62], [-5.25, 8.89, 11.94], [-7.95, 5.79, 12.42], [1.18, 2.55, 12.95], [-6.24, 5.09, 13.28], [2.89, 3.25, 13.81], [0.19, 1.27, 14.34], [0.19, 3.81, 14.52], [-7.24, 5.79, 15.05], [-6.24, 7.64, 15.59], [-8.95, 5.09, 15.91], [2.17, 3.25, 16.45], [-5.26, 6.36, 16.98], [-5.26, 8.9, 17.16], [-7.95, 5.79, 17.69], [1.18, 2.55, 18.22], [-6.24, 5.09, 18.55], [2.89, 3.25, 19.08], [0.17, 1.27, 19.61], [0.17, 3.82, 19.88], [-7.31, 5.87, 20.31], [-6.23, 7.63, 20.82], [-8.94, 5.12, 21.17], [2.27, 3.36, 21.72], [-5.34, 6.31, 22.14], [-5.22, 8.86, 22.69], [-7.96, 5.88, 23.05], [1.42, 2.68, 23.46], [-6.85, 4.35, 23.66], [2.64, 3.91, 24.47], [0.21, 1.72, 24.84], [0.03, 3.84, 6.77], [2.51, 6.23, 6.96], [-3.85, 2.55, 7.72], [3.83, 5.04, 7.88], [-2.32, 3.48, 8.58], [0.1, 6.35, 8.84], [-4.95, 3.8, 9.37], [2.77, 5.95, 9.7], [-1.21, 2.54, 10.32], [1.19, 5.06, 10.61], [-2.86, 3.31, 11.2], [-0.18, 1.26, 11.62], [-0.18, 3.8, 11.94], [2.17, 5.79, 12.42], [-3.88, 2.55, 12.95], [3.88, 5.09, 13.28], [-2.17, 3.25, 13.81], [0.19, 6.36, 14.34], [-4.87, 3.81, 14.52], [2.89, 5.79, 15.05], [-1.18, 2.55, 15.59], [1.18, 5.09, 15.91], [-2.89, 3.25, 16.45], [-0.19, 1.27, 16.98], [-0.19, 3.81, 17.16], [2.17, 5.79, 17.69], [-3.88, 2.55, 18.22], [3.88, 5.09, 18.55], [-2.17, 3.25, 19.08], [0.18, 6.35, 19.62], [-4.88, 3.8, 19.86], [2.85, 5.85, 20.33], [-1.21, 2.53, 20.86], [1.16, 5.12, 21.17], [-2.81, 3.36, 21.81], [-0.11, 1.32, 22.21], [-0.08, 3.86, 22.63], [2.31, 5.95, 22.95], [-3.83, 2.45, 23.56], [4.07, 5.28, 23.85], [-2.15, 3.27, 24.37], [-0.04, 6.28, 24.77], [-5.38, 3.07, 36.43], [-0.06, 6.12, 35.85], [-6.4, 3.57, 34.52], [-1.08, 6.62, 33.91], [-5.39, 3.06, 32.58], [-0.07, 6.11, 31.97], [-6.4, 3.57, 30.67], [-1.08, 6.63, 30.01], [-5.36, 3.08, 28.72], [-0.05, 6.11, 28.03], [-6.36, 3.6, 26.85], [-0.98, 6.63, 26.12], [-3.86, 6.12, 36.43], [-3.61, 4.08, 35.85], [-4.88, 6.62, 34.52], [-4.63, 4.59, 33.91], [-3.87, 6.12, 32.58], [-3.61, 4.08, 31.97], [-4.88, 6.62, 30.67], [-4.63, 4.6, 30.03], [-3.84, 6.13, 28.72], [-3.6, 4.11, 28.1], [-4.78, 6.69, 26.82], [-4.69, 4.65, 25.96], [-7.4, 4.08, 36.43], [-2.09, 7.13, 35.85], [-8.42, 4.59, 34.52], [-3.11, 7.64, 33.91], [-7.41, 4.08, 32.58], [-2.09, 7.13, 31.97], [-8.42, 4.59, 30.67], [-3.1, 7.65, 30.03], [-7.38, 4.09, 28.73], [-2.1, 7.15, 28.02], [-8.37, 4.62, 26.8], [-3.03, 7.7, 26.02], [-5.88, 7.13, 36.43], [-5.63, 5.1, 35.85], [-6.9, 7.64, 34.52], [-6.65, 5.61, 33.91], [-5.89, 7.13, 32.58], [-5.64, 5.1, 31.97], [-6.9, 7.64, 30.67], [-6.64, 5.6, 30.05], [-5.87, 7.13, 28.73], [-5.61, 5.12, 28.03], [-6.94, 7.6, 26.87], [-6.59, 5.66, 26.1], [-9.43, 5.1, 36.43], [-4.11, 8.15, 35.85], [-0.32, 0.52, 34.52], [-5.13, 8.66, 33.91], [-9.44, 5.1, 32.58], [-4.12, 8.15, 31.97], [-0.32, 0.52, 30.67], [-5.13, 8.66, 30.06], [-9.44, 5.09, 28.71], [-4.09, 8.19, 28.12], [-0.43, 0.44, 26.8], [-5.12, 8.66, 26.2], [2.22, 3.07, 36.43], [-7.66, 6.12, 35.85], [1.2, 3.57, 34.52], [1.45, 1.54, 33.91], [2.21, 3.06, 32.58], [-7.66, 6.11, 31.97], [1.2, 3.57, 30.67], [1.44, 1.54, 30.05], [2.19, 3.05, 28.75], [-7.66, 6.11, 28.16], [1.14, 3.58, 26.9], [1.38, 1.52, 26.14], [-1.33, 1.03, 36.43], [3.99, 4.08, 35.85], [-2.34, 1.54, 34.52], [2.97, 4.59, 33.91], [-1.33, 1.03, 32.58], [3.98, 4.08, 31.97], [-2.35, 1.54, 30.67], [2.97, 4.58, 30.05], [-1.36, 1.01, 28.72], [3.96, 4.04, 28.11], [-2.39, 1.46, 26.71], [2.88, 4.43, 26.02], [0.19, 4.08, 36.43], [0.44, 2.05, 35.85], [-0.82, 4.59, 34.52], [-0.57, 2.56, 33.91], [0.18, 4.08, 32.58], [0.44, 2.05, 31.97], [-0.83, 4.59, 30.67], [-0.58, 2.54, 30.02], [0.17, 4.07, 28.75], [0.44, 2.01, 28.05], [-0.85, 4.57, 26.83], [-0.52, 2.54, 26.07], [-3.35, 2.05, 36.43], [1.96, 5.1, 35.85], [-4.37, 2.56, 34.52], [0.94, 5.61, 33.91], [-3.36, 2.05, 32.58], [1.96, 5.1, 31.97], [-4.37, 2.55, 30.67], [0.94, 5.61, 30.02], [-3.36, 2.05, 28.71], [1.96, 5.07, 28.08], [-4.33, 2.64, 26.79], [0.84, 5.62, 26.06], [-1.83, 5.1, 36.43], [-1.58, 3.07, 35.85], [-2.85, 5.61, 34.52], [-2.6, 3.57, 33.91], [-1.84, 5.1, 32.58], [-1.59, 3.06, 31.97], [-2.85, 5.61, 30.67], [-2.59, 3.57, 30.03], [-1.84, 5.1, 28.72], [-1.62, 3.04, 27.99], [-2.82, 5.59, 26.69], [-2.58, 3.54, 25.92]], "relaxed_positions_A": [[-5.04, 3.84, 6.77], [-2.56, 6.23, 6.96], [-3.85, 7.64, 7.72], [-1.23, 5.04, 7.88], [-2.32, 8.57, 8.58], [-4.97, 6.35, 8.84], [-4.95, 8.89, 9.37], [-2.3, 5.95, 9.7], [-1.21, 7.63, 10.32], [-3.87, 5.06, 10.61], [-2.86, 8.4, 11.2], [-0.18, 6.35, 11.62], [-5.25, 3.8, 11.94], [-2.89, 5.79, 12.42], [-3.88, 7.64, 12.95], [-1.18, 5.09, 13.28], [-2.17, 8.34, 13.81], [-4.87, 6.36, 14.34], [-4.87, 8.9, 14.52], [-2.17, 5.79, 15.05], [-1.18, 7.64, 15.59], [-3.88, 5.09, 15.91], [-2.89, 8.34, 16.45], [-0.19, 6.36, 16.98], [-5.26, 3.81, 17.16], [-2.89, 5.79, 17.69], [-3.88, 7.64, 18.22], [-1.18, 5.09, 18.55], [-2.17, 8.34, 19.08], [-4.88, 6.35, 19.57], [-4.84, 8.9, 19.85], [-2.23, 5.84, 20.34], [-1.16, 7.6, 20.86], [-3.91, 5.07, 21.21], [-2.64, 8.6, 21.84], [-0.19, 6.29, 22.17], [-5.21, 3.67, 22.6], [-3.07, 5.76, 23.02], [-4.52, 7.14, 23.85], [-1.36, 5.05, 23.73], [-2.69, 7.79, 24.43], [-5.52, 5.47, 24.74], [-5.04, 8.92, 6.77], [-7.62, 6.23, 6.96], [1.22, 2.55, 7.72], [-6.3, 5.04, 7.88], [2.74, 3.48, 8.58], [0.1, 1.27, 8.84], [0.11, 3.8, 9.37], [-7.36, 5.95, 9.7], [-6.28, 7.63, 10.32], [-8.94, 5.06, 10.61], [2.21, 3.31, 11.2], [-5.24, 6.35, 11.62], [-5.25, 8.89, 11.94], [-7.95, 5.79, 12.42], [1.18, 2.55, 12.95], [-6.24, 5.09, 13.28], [2.89, 3.25, 13.81], [0.19, 1.27, 14.34], [0.19, 3.81, 14.52], [-7.24, 5.79, 15.05], [-6.24, 7.64, 15.59], [-8.95, 5.09, 15.91], [2.17, 3.25, 16.45], [-5.26, 6.36, 16.98], [-5.26, 8.9, 17.16], [-7.95, 5.79, 17.69], [1.18, 2.55, 18.22], [-6.24, 5.09, 18.55], [2.89, 3.25, 19.08], [0.18, 1.27, 19.57], [0.17, 3.81, 19.86], [-7.29, 5.87, 20.28], [-6.2, 7.63, 20.85], [-8.92, 5.11, 21.18], [2.26, 3.31, 21.71], [-5.35, 6.28, 22.12], [-5.2, 8.83, 22.62], [-7.98, 5.86, 23.06], [1.43, 2.67, 23.51], [-6.86, 4.33, 23.68], [2.69, 3.93, 24.42], [0.17, 1.75, 24.81], [0.03, 3.84, 6.77], [2.51, 6.23, 6.96], [-3.85, 2.55, 7.72], [3.83, 5.04, 7.88], [-2.32, 3.48, 8.58], [0.1, 6.35, 8.84], [-4.95, 3.8, 9.37], [2.77, 5.95, 9.7], [-1.21, 2.54, 10.32], [1.19, 5.06, 10.61], [-2.86, 3.31, 11.2], [-0.18, 1.26, 11.62], [-0.18, 3.8, 11.94], [2.17, 5.79, 12.42], [-3.88, 2.55, 12.95], [3.88, 5.09, 13.28], [-2.17, 3.25, 13.81], [0.19, 6.36, 14.34], [-4.87, 3.81, 14.52], [2.89, 5.79, 15.05], [-1.18, 2.55, 15.59], [1.18, 5.09, 15.91], [-2.89, 3.25, 16.45], [-0.19, 1.27, 16.98], [-0.19, 3.81, 17.16], [2.17, 5.79, 17.69], [-3.88, 2.55, 18.22], [3.88, 5.09, 18.55], [-2.17, 3.25, 19.08], [0.19, 6.34, 19.58], [-4.89, 3.8, 19.84], [2.88, 5.83, 20.3], [-1.19, 2.52, 20.89], [1.2, 5.09, 21.19], [-2.8, 3.34, 21.77], [-0.1, 1.29, 22.17], [-0.08, 3.83, 22.63], [2.33, 5.94, 22.9], [-3.82, 2.39, 23.57], [4.14, 5.24, 23.84], [-2.24, 3.35, 24.36], [-0.06, 6.26, 24.75], [-5.37, 3.06, 36.49], [-0.05, 6.11, 35.91], [-6.39, 3.57, 34.58], [-1.07, 6.62, 33.98], [-5.38, 3.06, 32.65], [-0.06, 6.11, 32.03], [-6.39, 3.57, 30.73], [-1.07, 6.62, 30.05], [-5.36, 3.08, 28.74], [-0.04, 6.11, 28.03], [-6.35, 3.6, 26.87], [-0.97, 6.62, 26.13], [-3.85, 6.11, 36.49], [-3.6, 4.08, 35.91], [-4.87, 6.62, 34.58], [-4.62, 4.59, 33.98], [-3.86, 6.11, 32.65], [-3.61, 4.08, 32.03], [-4.87, 6.62, 30.73], [-4.61, 4.6, 30.07], [-3.84, 6.13, 28.74], [-3.59, 4.11, 28.12], [-4.78, 6.71, 26.85], [-4.69, 4.67, 26.01], [-7.4, 4.08, 36.49], [-2.08, 7.13, 35.91], [-8.41, 4.59, 34.58], [-3.1, 7.64, 33.98], [-7.41, 4.08, 32.65], [-2.09, 7.13, 32.03], [-8.42, 4.58, 30.73], [-3.09, 7.64, 30.07], [-7.37, 4.08, 28.76], [-2.1, 7.15, 28.05], [-8.36, 4.61, 26.82], [-3.0, 7.7, 26.02], [-5.88, 7.13, 36.49], [-5.63, 5.1, 35.91], [-6.9, 7.64, 34.58], [-6.64, 5.6, 33.98], [-5.89, 7.13, 32.65], [-5.63, 5.09, 32.03], [-6.9, 7.64, 30.73], [-6.64, 5.6, 30.09], [-5.87, 7.13, 28.75], [-5.61, 5.13, 28.05], [-6.94, 7.6, 26.88], [-6.59, 5.65, 26.11], [-9.42, 5.1, 36.49], [-4.11, 8.15, 35.91], [-0.31, 0.52, 34.58], [-5.13, 8.65, 33.98], [-9.43, 5.09, 32.65], [-4.11, 8.14, 32.03], [-0.31, 0.52, 30.73], [-5.12, 8.65, 30.09], [-9.45, 5.09, 28.75], [-4.1, 8.19, 28.14], [-0.41, 0.42, 26.85], [-5.12, 8.66, 26.15], [2.22, 3.06, 36.49], [-7.65, 6.11, 35.91], [1.21, 3.57, 34.58], [1.46, 1.54, 33.98], [2.22, 3.06, 32.65], [-7.66, 6.11, 32.03], [1.21, 3.57, 30.73], [1.45, 1.53, 30.09], [2.2, 3.04, 28.77], [-7.65, 6.1, 28.2], [1.15, 3.58, 26.9], [1.39, 1.51, 26.16], [-1.32, 1.03, 36.49], [4.0, 4.08, 35.91], [-2.34, 1.53, 34.58], [2.98, 4.59, 33.98], [-1.33, 1.03, 32.65], [3.99, 4.08, 32.03], [-2.34, 1.53, 30.73], [2.97, 4.58, 30.09], [-1.35, 1.0, 28.73], [3.98, 4.03, 28.14], [-2.38, 1.46, 26.73], [2.86, 4.42, 25.98], [0.2, 4.08, 36.49], [0.45, 2.04, 35.91], [-0.82, 4.59, 34.58], [-0.57, 2.55, 33.98], [0.19, 4.08, 32.65], [0.45, 2.04, 32.03], [-0.82, 4.58, 30.73], [-0.58, 2.54, 30.06], [0.17, 4.06, 28.76], [0.44, 2.0, 28.07], [-0.84, 4.55, 26.84], [-0.51, 2.49, 26.11], [-3.35, 2.04, 36.49], [1.97, 5.1, 35.91], [-4.36, 2.55, 34.58], [0.95, 5.6, 33.98], [-3.35, 2.04, 32.65], [1.97, 5.09, 32.03], [-4.36, 2.55, 30.73], [0.95, 5.61, 30.06], [-3.35, 2.05, 28.73], [1.97, 5.06, 28.11], [-4.32, 2.65, 26.82], [0.86, 5.63, 26.07], [-1.83, 5.1, 36.49], [-1.57, 3.06, 35.91], [-2.84, 5.6, 34.58], [-2.59, 3.57, 33.98], [-1.83, 5.09, 32.65], [-1.58, 3.06, 32.03], [-2.85, 5.6, 30.73], [-2.59, 3.57, 30.07], [-1.82, 5.09, 28.73], [-1.61, 3.03, 28.02], [-2.82, 5.59, 26.72], [-2.56, 3.54, 25.93]], "largest_force_eV_per_A": 0.06}, "notes_on_the_results": {"warnings": ["ZrO₂'s bare levels, and so the dipole, are those of its partly filled plane, and may be far from a real surface's. So may the line-up, where the crystals hardly bond."]}, "run_times": ["structure search with the learned potential PET-MAD and D3 (246 atoms): 678 s on 16 vCPUs (AMD EPYC).", "r²SCAN+rVV10 potentials and edges of a bulk crystal in our DFT code (12 atoms): 8 s on 16 vCPUs (Intel Xeon).", "HSE06 band edges of a bulk crystal in our DFT code (12 atoms): 8 s on 16 vCPUs (AMD EPYC).", "r²SCAN+rVV10 relaxation of a slab in our DFT code, 3 runs (120 to 246 atoms): 95 to 605 s each on 16 vCPUs (AMD EPYC).", "r²SCAN+rVV10 single point of a slab in our DFT code (246 atoms): 277 s on 60 vCPUs (AMD EPYC).", "r²SCAN+rVV10 single point of a slab in our DFT code, 2 runs (120 to 126 atoms): 48 to 176 s each on 16 vCPUs (AMD EPYC)."]}